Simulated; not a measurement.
{"series": "Pairs of Ga on a site of In with a defect on a site of In in bixbyite In2O3, at the charge +1", "what_changes": "the partner", "about": "These values are gathered from the members' own records, and the series may have further members that aren't given here. A pair of members is compared in the methods that have both. The methods disagree on it if two put it in opposite orders, each by more than any stated margin, and it's otherwise too close to tell if one is within that margin. Signs are counted likewise. A percentage is null where the mean size is within the margin. Agreement between methods doesn't show that they're right.", "quantities": [{"quantity": "the relaxation volume with the Fermi level tied to the conduction band's edge, in Å³", "methods_and_checks": ["Plane-wave PAW DFT, from supercells' stresses, with each method on its own lattice. Against measurements, and as a share of their mean size, HSE06 missed the volumes of 12 dopants in Si, Ge, GaAs and diamond by 20% on average, the pressure shifts of 16 levels in Si, Ge, GaAs and InP by 19%, and the traceless dipoles of 6 defects in Si and diamond by 26%, with every clear sign right. Most of those levels' shifts are largely the band's own. No other host was checked, and so no oxide or nitride."], "members": [{"member": "Ga on a site of In", "HSE06": -7.6, "DD-r²SCAN": -7.7, "r²SCAN": -9.1}, {"member": "Mo on a site of In", "HSE06": -6.2, "DD-r²SCAN": -6.0, "r²SCAN": -6.5}, {"member": "Si on a site of In", "HSE06": -10.9, "DD-r²SCAN": -11.0, "r²SCAN": -11.8}], "agreement": {"margin": 0.7, "all methods": {"on_each_member's_sign": {"agree": 3, "disagree": 0}, "on_each_pair's_order": {"agree": 3, "disagree": 0}}, "DD-r²SCAN against HSE06": {"on_each_member's_sign": {"agree": 3, "disagree": 0}, "on_each_pair's_order": {"agree": 3, "disagree": 0}, "mean_difference": 0.0, "mean_absolute_difference_as_percent_of_the_mean_size": 1.6, "mean_absolute_difference_in_changes_between_members_as_percent_of_their_mean_size": 6.4}, "r²SCAN against HSE06": {"on_each_member's_sign": {"agree": 3, "disagree": 0}, "on_each_pair's_order": {"agree": 3, "disagree": 0}, "mean_difference": -0.9, "mean_absolute_difference_as_percent_of_the_mean_size": 10.9, "mean_absolute_difference_in_changes_between_members_as_percent_of_their_mean_size": 25.5}}}]}